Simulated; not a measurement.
{"material": "amorphous Al₅₁Si₄₉ oxynitride with 34% N", "family": "silicate, aluminate and oxynitride glasses", "design": {"Al": 51, "Mg": 0, "Sr": 0, "La": 0, "Y": 0, "Sc": 0, "Ta": 0, "Ti": 0, "nitrogen": 34}, "nominal_atomic_percent": {"Al": 20.47, "Si": 19.67, "O": 39.51, "N": 20.35}, "method": "One small cell of this glass, which a learned potential quenched from the melt. r²SCAN in the DFT code relaxed the atoms without spin, in a cell whose volume the potential had set, and HSE06 was run on the result. A gap lies between a cell's highest filled and lowest empty levels at Γ, so tail and defect states count. The formation energy is from the elements' crystals and O₂ and N₂ molecules, with no correction. The quench is many orders of magnitude faster than any real melt's, and the glass has no hydrogen or pores, so a deposited film may be denser or lighter. This composition may crystallise, unmix or lose nitrogen when it is really melted.", "check_against_measurements": "None of these values has been checked against measurements.", "atoms_in_the_cell": {"Al": 16, "N": 16, "O": 32, "Si": 16}, "shows_crystalline_order": false, "formation_energy_ev_per_atom": -2.303, "r2scan_gap_ev": 3.254, "hse06_gap_ev": 4.153, "relaxation": {"converged": true, "steps": 5, "energy_change_ev": -0.075, "largest_force_left_ev_per_angstrom": 0.037}, "structure_from_the_learned_potential": {"cubic_cell_side_angstrom": 9.84, "positions_angstrom": {"Al": [[9.646, 7.739, 8.246], [6.772, 8.231, 7.928], [5.135, 8.968, 0.472], [7.28, 8.294, 3.777], [0.456, 5.002, 1.305], [6.934, 1.564, 4.871], [7.284, 6.657, 0.598], [3.025, 5.186, 3.187], [9.04, 4.785, 8.116], [6.41, 2.387, 7.302], [8.806, 0.821, 7.874], [2.942, 3.153, 1.438], [3.872, 1.213, 5.391], [0.632, 0.942, 0.788], [9.547, 1.931, 5.435], [2.025, 1.091, 3.398]], "N": [[2.751, 3.713, 7.347], [5.534, 8.043, 4.402], [3.382, 3.851, 9.705], [3.84, 8.812, 8.963], [2.581, 4.987, 4.927], [2.992, 0.525, 6.867], [8.303, 2.626, 4.064], [8.69, 1.489, 1.367], [0.579, 0.906, 8.828], [3.517, 7.379, 6.4], [0.559, 4.601, 9.302], [2.093, 1.61, 1.706], [5.437, 2.046, 5.616], [4.907, 1.731, 8.353], [6.279, 6.687, 6.936], [5.589, 9.206, 6.956]], "O": [[6.125, 0.519, 0.822], [0.452, 9.197, 1.593], [7.996, 7.67, 2.186], [9.101, 7.312, 0.031], [6.418, 7.938, 9.617], [7.55, 0.265, 3.704], [8.819, 4.536, 2.095], [0.527, 3.348, 6.005], [0.678, 6.607, 2.009], [7.946, 1.522, 6.395], [5.43, 4.101, 7.863], [0.326, 0.551, 6.392], [7.552, 5.513, 8.994], [9.378, 6.326, 7.134], [8.395, 8.907, 7.878], [6.628, 4.545, 3.486], [4.441, 8.447, 1.933], [7.71, 4.095, 7.074], [3.368, 9.801, 4.007], [2.567, 6.251, 8.685], [5.995, 5.742, 1.303], [1.415, 8.395, 7.856], [4.275, 4.066, 2.508], [6.396, 3.07, 1.188], [1.882, 4.413, 2.129], [0.998, 7.172, 5.255], [8.954, 5.249, 4.684], [8.319, 7.769, 5.047], [7.57, 1.844, 8.805], [0.298, 0.993, 3.848], [2.578, 2.307, 4.732], [3.16, 7.037, 3.694]], "Si": [[5.215, 7.753, 6.077], [2.116, 3.605, 5.77], [9.58, 7.796, 1.564], [2.968, 7.674, 8.045], [2.515, 6.632, 5.243], [4.081, 3.182, 8.334], [7.157, 1.719, 0.592], [4.165, 8.393, 3.466], [9.322, 6.614, 5.449], [4.364, 0.207, 7.843], [8.72, 1.309, 3.01], [6.596, 5.214, 7.641], [8.238, 4.282, 3.58], [5.856, 4.347, 2.053], [2.176, 4.631, 8.765], [1.474, 0.314, 7.533]]}}, "structure_relaxed_by_dft": {"cubic_cell_side_angstrom": 9.84, "positions_angstrom": {"Al": [[9.642, 7.742, 8.259], [6.762, 8.234, 7.934], [5.111, 8.979, 0.477], [7.283, 8.3, 3.775], [0.446, 4.997, 1.316], [6.935, 1.585, 4.865], [7.272, 6.672, 0.603], [3.025, 5.174, 3.18], [9.02, 4.79, 8.138], [6.388, 2.366, 7.304], [8.82, 0.83, 7.878], [2.96, 3.147, 1.428], [3.88, 1.215, 5.394], [0.66, 0.936, 0.786], [9.552, 1.92, 5.426], [2.035, 1.096, 3.386]], "N": [[2.744, 3.702, 7.34], [5.538, 8.039, 4.403], [3.375, 3.86, 9.699], [3.822, 8.828, 8.968], [2.576, 4.981, 4.916], [2.992, 0.525, 6.856], [8.312, 2.625, 4.059], [8.698, 1.482, 1.365], [0.59, 0.915, 8.821], [3.528, 7.378, 6.399], [0.551, 4.596, 9.305], [2.138, 1.592, 1.696], [5.438, 2.067, 5.602], [4.895, 1.722, 8.358], [6.269, 6.694, 6.956], [5.585, 9.218, 6.96]], "O": [[6.115, 0.522, 0.837], [0.456, 9.186, 1.605], [7.991, 7.666, 2.195], [9.09, 7.309, 0.044], [6.398, 7.948, 9.624], [7.545, 0.273, 3.7], [8.811, 4.516, 2.094], [0.542, 3.338, 5.973], [0.668, 6.6, 2.034], [7.95, 1.535, 6.401], [5.429, 4.087, 7.842], [0.32, 0.547, 6.39], [7.533, 5.515, 9.006], [9.368, 6.338, 7.13], [8.387, 8.907, 7.887], [6.631, 4.542, 3.497], [4.436, 8.438, 1.939], [7.709, 4.114, 7.079], [3.378, 9.796, 4.021], [2.556, 6.247, 8.665], [5.999, 5.741, 1.318], [1.411, 8.398, 7.853], [4.288, 4.069, 2.5], [6.408, 3.069, 1.196], [1.885, 4.401, 2.12], [1.012, 7.163, 5.26], [8.95, 5.271, 4.658], [8.352, 7.795, 5.032], [7.557, 1.839, 8.809], [0.304, 0.987, 3.837], [2.586, 2.298, 4.729], [3.158, 7.033, 3.69]], "Si": [[5.222, 7.765, 6.087], [2.126, 3.594, 5.759], [9.577, 7.791, 1.572], [2.964, 7.678, 8.052], [2.531, 6.624, 5.243], [4.077, 3.182, 8.335], [7.163, 1.714, 0.6], [4.168, 8.394, 3.473], [9.331, 6.621, 5.442], [4.348, 0.206, 7.841], [8.725, 1.31, 3.004], [6.583, 5.214, 7.647], [8.234, 4.283, 3.578], [5.873, 4.342, 2.06], [2.169, 4.622, 8.751], [1.474, 0.321, 7.52]]}}, "run_times": ["a learned potential's quench at 7 K/ps in LAMMPS, 4 melts to a run, 4 runs (399 to 401 atoms): 4,269 to 4,838 s each on 4 vCPUs (AMD EPYC).", "a learned potential's quench of 6 small cells in LAMMPS (80 atoms): 270 s on 4 vCPUs (AMD EPYC).", "r²SCAN relaxation, 6 runs (80 to 82 atoms): 17 to 44 s each on 16 vCPUs (Intel Xeon).", "r²SCAN single point, 6 runs (80 to 82 atoms): 6 to 11 s each on 16 vCPUs (AMD EPYC, Intel Xeon).", "HSE06 single point, 6 runs (80 to 82 atoms): 21 to 29 s each on 16 vCPUs (Intel Xeon)."]}